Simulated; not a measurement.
{"subject": "Diffusion of Ti in place of Rh, with one Rh vacancy, along the Σ5 (310)[001] symmetric tilt boundary of RhAl (CsCl type)", "series": ["Vacancies, alone or with a guest, diffusing along the Σ5 (310)[001] symmetric tilt boundary of RhAl (CsCl type), in which the moving element changes", "Diffusion of Ti in place of Rh, with one Rh vacancy, along grain boundaries of RhAl (CsCl type), in which the boundary changes"], "method": "Plane-wave PAW r²SCAN, at a cutoff of 450 eV, with no spin–orbit coupling, zero-point energy, tunnelling or entropy. The periodic cell has 156 sites and one defect, 8.9 Å from its images. Its size is fixed, as are the atoms at its second boundary, 12.7 Å away. The perfect crystal's cell has 128 sites, and meshes that are about as dense. The perfect crystal's lowest form was also relaxed in r²SCAN in a cell of 432 sites. That changes its lowest energy by -0.13 eV in r²SCAN, and the segregation energies count from there. PBEsol and RPBE take r²SCAN's change. The perfect crystal's barriers are still the smaller cell's. A learned potential proposed the defect's forms and the hops between them, some of several atoms at once, within about 4.5 Å of the boundary. An optimiser of ours then relaxed on r²SCAN's forces the forms that might be lowest, and the forms and saddles of the lowest routes, aiming at 0.03 eV/Å, on 5 k-points and with a Gaussian smearing of 0.25 eV. Those runs had no spin. It passed by those of the host's hops that the potential, corrected by the case's DFT results, put about 0.3 eV or more under their route's top. Hops in which atoms pass from site to site in a ring round the cell, or that take an antisite about half its width from the rest of the defect, were left out. Each relaxed hop was traced from end to end, in steps that move no atom by more than about 1 Å, so a short one may have no points but its ends and its top. No frequencies were calculated. Each energy is a single point on 27 k-points, with a search for lower electronic states, extrapolated from a smearing of 0.15 eV. There the program solves a few k-points and interpolates to the rest, and the search's trials take a coarser mesh. The other methods are such single points on r²SCAN's deciding structures, on 27 k-points, scaled to their own volume of RhAl: PBEsol (360 eV, lengths × 0.9977) and RPBE (360 eV, lengths × 1.0142). Lengths, charges and moments are r²SCAN's. A route is a chain of hops that carries Ti on without end, at least partly along the named direction, and its migration barrier is its highest point over that defect's lowest form. A guest and its vacancy or extra atom travel together, within about half the cell's width, so routes on which they part are left out. Of the host's atoms only Rh was sent from site to site, so forms and routes with antisites weren't sought, though any that turned up count. They could raise or lower the barrier. Each migration barrier counts from the lowest state in its own cell, so where the boundary binds the mover it can have a higher one than the crystal and still carry more.", "known_errors": "In random cases without a gap, a second search, twice as hard and on another potential, changed the easiest direction's value by 0.03 eV on average (2% of the mean value), and by over 0.1 eV in 4 of 32, and the other direction's by 0.02 eV on average (1% of the mean value), and by over 0.1 eV in 3 of 32. In tests, mostly of metals' grain boundaries, a new search in a cell of about twice the area changed the easiest direction's value by 0.15 eV on average (8% of the mean value), and by over 0.1 eV in 7 of 12, and the other direction's by 0.13 eV on average (6% of the mean value), and by over 0.1 eV in 3 of 11. One ordered boundary or interface at 0 K isn't a real one, which is more disordered and has many routes. ", "lab_check": "Too few measurements could be compared to pass or fail our migration barriers in conducting compounds. The mean error of r²SCAN was 1.56 eV for 3 loosely measured activation energies of guests in films of TiN (205% of their size, with all of ours too high). Such measurements disagree widely, and a film may have open gaps between its grains.", "clean_boundary": {"method": "r²SCAN", "crystal": "CsCl type", "sigma": 5, "disorientation_deg": 36.87, "energy_J_m2": 1.503, "excess_volume_A": 0.47, "work_of_separation_J_m2": 3.5, "roomiest_hole_radius_A": 2.24, "roomiest_hole_radius_in_the_bulk_A": 1.67, "repeat_in_coincidence_cells": 1, "found_by": "A search of 1,000 trials on interatomic potentials, ranked by the learned PET-MAD, varied the grains' slide, the boundary's number of atoms and its repeat, at the crystal's composition. r²SCAN relaxed the lowest candidates, and this is the lowest of those that ended soundly, or the simplest that ties with it."}, "doubts": ["Some of these results are doubtful; see the notes after them."], "in_the_perfect_crystal": [{"defect": "Ti in place of Rh, with one Rh vacancy", "searched": {"PET-MAD": {"starts": 20, "forms": 4, "paths": 15}, "r²SCAN": {"forms": 3, "paths": 2}}, "forms": [{"form": "A", "Ti": {"neighbours_A": {"Al": [2.65, 2.66, 2.66, 2.66, 2.66, 2.67, 2.69, 2.69], "Rh": [2.89, 2.91, 2.93, 2.94, 3.01, 3.01]}, "next_atom_beyond_those_A": 4.18, "Voronoi_volume_A3": 14.1, "from_the_nearest_Rh_site_A": 0.07, "Bader_charge_e": 1.02, "moment_muB": 0.97}, "emptiest_Rh_site_before_it_was_emptied": {"neighbours_A": {"Al": [2.58, 2.58, 2.58, 2.58, 2.58, 2.58, 2.58, 2.58], "Rh": [2.98, 2.98, 2.98, 2.98, 2.98, 2.98]}, "next_atom_beyond_those_A": 4.21, "Voronoi_volume_A3": 13.2}, "nearest_atom_to_that_site_now_A": 2.41, "Ti_to_that_A": 4.14, "over_the_lowest_form_eV": {"r²SCAN": 0.0}}, {"form": "B", "Ti": {"neighbours_A": {"Al": [2.63, 2.63, 2.63, 2.63, 2.67, 2.67, 2.67, 2.67], "Rh": [2.81, 2.91, 2.92, 2.93, 2.93]}, "next_atom_beyond_those_A": 4.14, "Voronoi_volume_A3": 13.9, "from_the_nearest_Rh_site_A": 0.12, "Bader_charge_e": 0.85, "moment_muB": 0.93}, "emptiest_Rh_site_before_it_was_emptied": {"neighbours_A": {"Al": [2.58, 2.58, 2.58, 2.58, 2.58, 2.58, 2.58, 2.58], "Rh": [2.98, 2.98, 2.98, 2.98, 2.98, 2.98]}, "next_atom_beyond_those_A": 4.21, "Voronoi_volume_A3": 13.2}, "nearest_atom_to_that_site_now_A": 2.44, "Ti_to_that_A": 3.1, "over_the_lowest_form_eV": {"r²SCAN": 0.87}}], "main_hops": [{"hop": 1, "between_forms": ["B", "B"], "atoms_that_move_A": [["Ti", 3.23]], "Ti_at_the_top": {"neighbours_A": {"Al": [2.42, 2.42, 2.42, 2.42]}, "next_atom_beyond_those_A": 3.31, "Voronoi_volume_A3": 17.7, "Bader_charge_e": 0.28}, "top_over_its_two_ends_eV": {"r²SCAN": [1.85, 1.85]}, "top_over_the_lowest_form_eV": {"r²SCAN": 2.72}}, {"hop": 2, "between_forms": ["A", "B"], "atoms_that_move_A": [["Rh", 3.05]], "Rh_at_the_top": {"neighbours_A": {"Al": [2.32, 2.32, 2.34, 2.34]}, "next_atom_beyond_those_A": 3.25, "Voronoi_volume_A3": 17.0, "Bader_charge_e": -1.85, "moment_muB": 0.03}, "top_over_its_two_ends_eV": {"r²SCAN": [3.81, 2.94]}, "top_over_the_lowest_form_eV": {"r²SCAN": 3.81}}], "lowest_route_in_any_direction": {"hops_in_a_repeat": 5, "repeat_A": 2.98, "highest_hop": 2, "migration_barrier_eV": {"r²SCAN": 3.81, "PBEsol": 3.8, "RPBE": 3.41}}}], "at_the_boundary": [{"defect": "Ti in place of Rh, with one Rh vacancy", "searched": {"PET-MAD": {"starts": 91, "forms": 88, "paths": 214}, "r²SCAN": {"forms": 30, "paths": 23, "further_tops_looked_at": 8}}, "forms": [{"form": "A", "Ti": {"height_A": 0.01, "neighbours_A": {"Rh": [2.74, 3.17, 3.17, 3.23, 3.24], "Al": [2.81, 2.82, 2.94, 2.95, 2.96, 2.97, 3.46]}, "next_atom_beyond_those_A": 3.48, "Voronoi_volume_A3": 19.5, "from_the_nearest_Rh_site_A": 1.31, "moment_muB": 1.04}, "emptiest_Rh_site_before_it_was_emptied": {"height_A": 1.29, "neighbours_A": {"Al": [2.47, 2.47, 2.51, 2.51, 2.69, 2.69], "Rh": [2.59, 2.89, 2.92, 2.98, 2.98]}, "next_atom_beyond_those_A": 3.3, "Voronoi_volume_A3": 14.3}, "nearest_atom_to_that_site_now_A": 1.33, "Ti_to_that_A": 1.33, "over_the_lowest_form_eV": {"r²SCAN": 0.0}}, {"form": "B", "Ti": {"height_A": 0.94, "neighbours_A": {"Rh": [2.27, 2.78, 2.96, 3.0, 3.01, 3.14], "Al": [2.69, 2.74, 2.75, 2.79, 2.82, 2.85]}, "next_atom_beyond_those_A": 3.54, "Voronoi_volume_A3": 15.6, "from_the_nearest_Rh_site_A": 0.39}, "emptiest_Rh_site_before_it_was_emptied": {"height_A": 1.29, "neighbours_A": {"Al": [2.47, 2.47, 2.51, 2.51, 2.69, 2.69], "Rh": [2.59, 2.89, 2.92, 2.98, 2.98]}, "next_atom_beyond_those_A": 3.3, "Voronoi_volume_A3": 14.3}, "nearest_atom_to_that_site_now_A": 2.38, "Ti_to_that_A": 3.66, "over_the_lowest_form_eV": {"r²SCAN": 0.2}}, {"form": "C", "Ti": {"height_A": 0.97, "neighbours_A": {"Rh": [2.28, 2.62, 2.97, 2.97, 3.1], "Al": [2.65, 2.74, 2.77, 2.78, 2.86, 2.95]}, "next_atom_beyond_those_A": 3.5, "Voronoi_volume_A3": 16.0, "from_the_nearest_Rh_site_A": 0.44, "moment_muB": 0.58}, "emptiest_Rh_site_before_it_was_emptied": {"height_A": 1.29, "neighbours_A": {"Al": [2.47, 2.47, 2.51, 2.51, 2.69, 2.69], "Rh": [2.59, 2.89, 2.92, 2.98, 2.98]}, "next_atom_beyond_those_A": 3.3, "Voronoi_volume_A3": 14.3}, "nearest_atom_to_that_site_now_A": 2.36, "Ti_to_that_A": 3.25, "over_the_lowest_form_eV": {"r²SCAN": 0.54}}, {"form": "D", "Ti": {"height_A": 3.09, "neighbours_A": {"Rh": [2.61, 2.91, 2.95, 2.97, 3.17, 3.17], "Al": [2.63, 2.64, 2.64, 2.65, 2.72, 2.73, 2.77, 2.77]}, "next_atom_beyond_those_A": 4.06, "Voronoi_volume_A3": 14.3, "from_the_nearest_Rh_site_A": 0.18, "moment_muB": 0.71}, "emptiest_Rh_site_before_it_was_emptied": {"height_A": 2.08, "neighbours_A": {"Al": [2.53, 2.53, 2.57, 2.57, 2.61, 2.61, 2.73, 2.73], "Rh": [2.89, 2.98, 2.98, 3.02, 3.04]}, "next_atom_beyond_those_A": 4.15, "Voronoi_volume_A3": 13.9}, "nearest_atom_to_that_site_now_A": 2.45, "Ti_to_that_A": 4.36, "over_the_lowest_form_eV": {"r²SCAN": 1.72}}, {"form": "E", "Ti": {"height_A": 1.33, "neighbours_A": {"Rh": [2.37, 2.56, 2.76, 2.89], "Al": [2.51, 2.74, 2.78, 2.83, 2.95]}, "next_atom_beyond_those_A": 3.28, "Voronoi_volume_A3": 17.5, "from_the_nearest_Rh_site_A": 2.21, "moment_muB": 0.35}, "antisites": ["Ti on Al, 2.5 Å from the empty site"], "atoms_between_sites": ["Al"], "element_of_the_empty_site": "Rh", "emptiest_Rh_site_before_it_was_emptied": {"height_A": 3.06, "neighbours_A": {"Al": [2.5, 2.5, 2.57, 2.57, 2.62, 2.62, 2.64, 2.64], "Rh": [2.92, 2.98, 2.98, 2.98, 3.02, 3.15]}, "next_atom_beyond_those_A": 4.17, "Voronoi_volume_A3": 13.3}, "nearest_atom_to_that_site_now_A": 2.14, "Ti_to_that_A": 2.79, "host_atoms_well_off_their_sites": 1, "over_the_lowest_form_eV": {"r²SCAN": 4.02}}], "main_hops": [{"hop": 1, "between_forms": ["C", "C"], "atoms_that_move_A": [["Ti", 3.49]], "Ti_at_the_top": {"height_A": 0.78, "neighbours_A": {"Rh": [2.43, 2.44], "Al": [2.51, 2.58, 2.65]}, "next_atom_beyond_those_A": 3.18, "Voronoi_volume_A3": 18.1, "moment_muB": 0.69}, "top_over_its_two_ends_eV": {"r²SCAN": [0.49, 0.49]}, "top_over_the_lowest_form_eV": {"r²SCAN": 1.03}}, {"hop": 2, "between_forms": ["A", "B"], "atoms_that_move_A": [["Rh", 2.99], ["Ti", 0.94]], "Ti_at_the_top": {"height_A": 0.57, "neighbours_A": {"Rh": [2.31]}, "next_atom_beyond_those_A": 2.77, "Voronoi_volume_A3": 17.2}, "top_over_its_two_ends_eV": {"r²SCAN": [1.52, 1.32]}, "top_over_the_lowest_form_eV": {"r²SCAN": 1.52}}, {"hop": 3, "between_forms": ["E", "D"], "atoms_that_move_A": [["Ti", 2.87], ["Al", 2.22]], "Ti_at_the_top": {"height_A": 1.83, "neighbours_A": {"Rh": [2.4, 2.49, 2.6, 2.95], "Al": [2.53, 2.65, 2.71, 2.86]}, "next_atom_beyond_those_A": 3.14, "Voronoi_volume_A3": 17.1, "moment_muB": 0.24}, "top_over_its_two_ends_eV": {"r²SCAN": [0.4, 2.7]}, "top_over_the_lowest_form_eV": {"r²SCAN": 4.42}}], "lowest_route_along_[001]": {"hops_in_a_repeat": 6, "repeat_A": {"[001]": 2.98, "[1-30]": 0.0}, "highest_hop": 2, "migration_barrier_eV": {"r²SCAN": 1.52, "PBEsol": 1.51, "RPBE": 1.32}}, "lowest_route_along_[1-30]": {"hops_in_a_repeat": 23, "repeat_A": {"[001]": 0.0, "[1-30]": 9.42}, "highest_hop": 3, "migration_barrier_eV": {"r²SCAN": 4.42, "PBEsol": 4.49, "RPBE": 4.04}}}], "result": {"in the perfect crystal": {"migration_barrier_eV": {"r²SCAN": 3.81, "PBEsol": 3.8, "RPBE": 3.41}}, "along [001]": {"migration_barrier_eV": {"r²SCAN": 1.52, "PBEsol": 1.51, "RPBE": 1.32}}, "along [1-30]": {"migration_barrier_eV": {"r²SCAN": 4.42, "PBEsol": 4.49, "RPBE": 4.04}}, "segregation_energy_eV_negative_if_bound": {"r²SCAN": -1.52, "PBEsol": -1.58, "RPBE": -1.39}, "easiest_top_over_the_lowest_state_in_the_perfect_crystal_eV": {"r²SCAN": -0.01, "PBEsol": -0.07, "RPBE": -0.08}, "easiest_direction_less_the_perfect_crystal_eV": {"r²SCAN": -2.29, "PBEsol": -2.29, "RPBE": -2.09}, "agreement": "The methods agree on the sign. In r²SCAN, PBEsol and RPBE the migration barrier is lower along the boundary. They span 0.20 eV, or 9% of the largest.", "with_the_segregation_energy_counted": {"about": "That difference plus the segregation energy is the change in the activation energy of the flux that this defect carries, while it's dilute and in equilibrium with the perfect crystal. A strongly bound one soon fills its sites, and then gains less. Another defect may carry more.", "easiest_direction_less_the_perfect_crystal_eV": {"r²SCAN": -3.82, "PBEsol": -3.87, "RPBE": -3.49}, "agreement": "The methods agree on the sign. In r²SCAN, PBEsol and RPBE that flux has a lower activation energy along the boundary. They span 0.38 eV, or 10% of the largest."}, "log10_rates": {"about": "The common logarithm of (kT/h) exp(−E/kT), per second, with that migration barrier as E. The prefactor is assumed, and entropies and correlation are left out, so it may be off by a few powers of ten. It's for a defect that is already there.", "at_100_C": {"easiest direction": {"r²SCAN": -7.6, "PBEsol": -7.5, "RPBE": -4.9, "spread": 2.7}, "perfect crystal": {"r²SCAN": -38.6, "PBEsol": -38.4, "RPBE": -33.2, "spread": 5.4}}, "at_400_C": {"easiest direction": {"r²SCAN": 1.8, "PBEsol": 1.8, "RPBE": 3.3, "spread": 1.5}, "perfect crystal": {"r²SCAN": -15.4, "PBEsol": -15.3, "RPBE": -12.4, "spread": 3.0}}}}, "structures": {"of": "Ti in place of Rh, with one Rh vacancy, at the boundary, relaxed in r²SCAN", "cell_A": [[8.9356, 0.0, 0.0], [0.0, 9.419, 0.0], [0.0, 0.0, 25.4271]], "boundary_at_z_A": 12.71, "symbols": "Al Al Al Al Al Al Al Al Al Al Al Al Al Al Al Rh Rh Rh Rh Rh Rh Rh Rh Rh Al Al Al Al Al Al Al Al Al Al Al Al Al Al Al Al Al Al Al Al Al Al Al Al Al Al Al Al Al Al Al Al Al Al Al Al Al Al Al Al Al Al Al Al Al Al Al Al Al Al Al Al Al Al Al Al Al Al Al Al Al Al Al Rh Rh Rh Rh Rh Rh Rh Rh Rh Rh Rh Rh Rh Rh Rh Rh Rh Rh Rh Rh Rh Rh Rh Rh Rh Rh Rh Rh Rh Rh Rh Rh Rh Rh Rh Rh Rh Rh Rh Rh Rh Rh Rh Rh Rh Rh Rh Rh Rh Rh Rh Rh Rh Rh Rh Rh Rh Rh Rh Rh Rh Rh Rh Rh Rh Rh Rh Ti", "lowest_form_A": [[1.49, 8.92, 0.0], [1.49, 6.07, 1.3], [1.49, 3.24, 1.94], [1.49, 3.24, 23.49], [1.49, 6.07, 24.12], [4.47, 8.92, 0.0], [4.47, 6.07, 1.3], [4.47, 3.24, 1.94], [4.47, 3.24, 23.49], [4.47, 6.07, 24.12], [7.45, 8.92, 0.0], [7.45, 6.07, 1.3], [7.45, 3.24, 1.94], [7.45, 3.24, 23.49], [7.45, 6.07, 24.12], [0.0, 4.36, 0.0], [0.0, 1.32, 1.29], [0.0, 1.32, 24.13], [2.98, 4.36, 0.0], [2.98, 1.32, 1.29], [2.98, 1.32, 24.13], [5.96, 4.36, 0.0], [5.96, 1.32, 1.29], [5.96, 1.32, 24.13], [1.49, 0.45, 3.06], [1.49, 7.06, 3.98], [1.49, 4.2, 4.95], [1.49, 1.41, 5.89], [1.48, 8.0, 6.86], [1.49, 5.21, 7.77], [1.48, 2.35, 8.76], [1.43, 8.96, 9.75], [1.48, 6.18, 10.76], [1.52, 3.37, 11.41], [1.62, 0.71, 12.71], [1.52, 3.37, 14.02], [1.49, 6.17, 14.68], [1.43, 8.96, 15.68], [1.48, 2.35, 16.67], [1.49, 5.21, 17.66], [1.49, 8.0, 18.57], [1.49, 1.41, 19.54], [1.49, 4.2, 20.47], [1.49, 7.06, 21.45], [1.49, 0.45, 22.36], [4.47, 0.45, 3.06], [4.47, 7.06, 3.98], [4.47, 4.21, 4.96], [4.47, 1.41, 5.89], [4.47, 8.01, 6.85], [4.47, 5.22, 7.77], [4.47, 2.36, 8.73], [4.47, 8.96, 9.67], [4.47, 6.21, 10.78], [4.47, 3.37, 11.41], [4.47, 0.5, 12.72], [4.47, 3.37, 14.02], [4.47, 6.21, 14.65], [4.47, 8.96, 15.75], [4.47, 2.36, 16.7], [4.47, 5.22, 17.66], [4.47, 8.01, 18.58], [4.47, 1.41, 19.54], [4.47, 4.2, 20.47], [4.47, 7.06, 21.45], [4.47, 0.45, 22.36], [7.45, 0.45, 3.06], [7.45, 7.06, 3.98], [7.45, 4.2, 4.95], [7.45, 1.41, 5.89], [7.45, 8.0, 6.86], [7.45, 5.21, 7.77], [7.45, 2.35, 8.76], [7.5, 8.96, 9.75], [7.46, 6.18, 10.76], [7.42, 3.37, 11.42], [7.33, 0.7, 12.71], [7.42, 3.36, 14.02], [7.46, 6.18, 14.67], [7.51, 8.96, 15.68], [7.46, 2.35, 16.67], [7.45, 5.21, 17.66], [7.45, 8.0, 18.57], [7.45, 1.41, 19.54], [7.45, 4.2, 20.47], [7.45, 7.06, 21.45], [7.45, 0.45, 22.36], [0.0, 7.96, 2.08], [0.0, 5.1, 3.06], [0.0, 2.35, 4.03], [0.0, 8.94, 4.97], [0.0, 6.11, 5.87], [-0.0, 3.3, 6.86], [-0.0, 0.47, 7.8], [-0.0, 7.08, 8.76], [-0.0, 4.3, 9.67], [0.0, 1.43, 10.71], [-0.0, 5.08, 12.72], [0.0, 1.43, 14.72], [0.0, 4.3, 15.76], [0.0, 7.08, 16.66], [0.0, 0.47, 17.63], [0.0, 3.3, 18.56], [0.0, 6.12, 19.55], [0.0, 8.93, 20.46], [0.0, 2.35, 21.4], [0.0, 5.1, 22.37], [-0.0, 7.96, 23.34], [2.98, 7.96, 2.08], [2.98, 5.11, 3.06], [2.98, 2.35, 4.03], [2.98, 8.94, 4.97], [2.98, 6.12, 5.88], [2.98, 3.3, 6.86], [2.97, 0.48, 7.78], [2.97, 7.08, 8.72], [2.98, 4.32, 9.65], [2.99, 1.46, 10.62], [2.92, 8.1, 11.44], [2.98, 5.11, 12.72], [2.92, 8.1, 13.99], [2.99, 1.46, 14.8], [2.98, 4.31, 15.78], [2.97, 7.08, 16.72], [2.97, 0.48, 17.65], [2.98, 3.3, 18.57], [2.98, 6.12, 19.55], [2.98, 8.94, 20.46], [2.98, 2.35, 21.4], [2.98, 5.11, 22.36], [2.98, 7.96, 23.34], [5.96, 7.96, 2.08], [5.96, 5.11, 3.06], [5.96, 2.35, 4.03], [5.96, 8.94, 4.97], [5.96, 6.12, 5.87], [5.96, 3.3, 6.86], [5.96, 0.48, 7.78], [5.97, 7.08, 8.72], [5.95, 4.32, 9.65], [5.95, 1.46, 10.63], [6.01, 8.1, 11.44], [5.96, 5.11, 12.72], [6.01, 8.1, 13.99], [5.95, 1.46, 14.8], [5.96, 4.32, 15.78], [5.97, 7.08, 16.72], [5.96, 0.48, 17.65], [5.96, 3.3, 18.57], [5.96, 6.12, 19.55], [5.96, 8.94, 20.46], [5.96, 2.35, 21.4], [5.96, 5.11, 22.36], [5.96, 7.96, 23.34], [0.03, 7.82, 12.73]], "top_of_the_easiest_route_A": [[1.49, 8.92, 0.0], [1.49, 6.07, 1.3], [1.49, 3.24, 1.94], [1.49, 3.24, 23.49], [1.49, 6.07, 24.12], [4.47, 8.92, 0.0], [4.47, 6.07, 1.3], [4.47, 3.24, 1.94], [4.47, 3.24, 23.49], [4.47, 6.07, 24.12], [7.45, 8.92, 0.0], [7.45, 6.07, 1.3], [7.45, 3.24, 1.94], [7.45, 3.24, 23.49], [7.45, 6.07, 24.12], [0.0, 4.36, 0.0], [0.0, 1.32, 1.29], [0.0, 1.32, 24.13], [2.98, 4.36, 0.0], [2.98, 1.32, 1.29], [2.98, 1.32, 24.13], [5.96, 4.36, 0.0], [5.96, 1.32, 1.29], [5.96, 1.32, 24.13], [1.49, 0.45, 3.06], [1.49, 7.06, 3.98], [1.49, 4.22, 4.96], [1.51, 1.44, 5.86], [1.49, 8.0, 6.88], [1.48, 5.24, 7.8], [1.5, 2.36, 8.76], [1.42, 8.96, 9.75], [1.44, 6.2, 10.82], [1.51, 3.35, 11.42], [1.64, 0.74, 12.72], [1.53, 3.33, 14.03], [1.54, 6.1, 14.73], [1.46, 8.94, 15.74], [1.5, 2.33, 16.7], [1.5, 5.2, 17.67], [1.49, 7.98, 18.57], [1.49, 1.4, 19.54], [1.49, 4.2, 20.48], [1.49, 7.05, 21.45], [1.49, 0.44, 22.37], [4.46, 0.45, 3.06], [4.46, 7.06, 3.98], [4.46, 4.22, 4.96], [4.44, 1.44, 5.87], [4.46, 8.0, 6.87], [4.46, 5.24, 7.79], [4.46, 2.37, 8.75], [4.5, 8.95, 9.73], [4.51, 6.24, 10.84], [4.46, 3.35, 11.41], [4.53, 0.47, 12.72], [4.46, 3.34, 14.03], [4.48, 6.19, 14.63], [4.5, 8.93, 15.72], [4.47, 2.33, 16.72], [4.47, 5.2, 17.67], [4.47, 7.99, 18.58], [4.47, 1.4, 19.55], [4.47, 4.2, 20.48], [4.47, 7.05, 21.45], [4.47, 0.44, 22.37], [7.44, 0.45, 3.06], [7.44, 7.07, 3.98], [7.44, 4.22, 4.96], [7.44, 1.44, 5.87], [7.44, 8.01, 6.84], [7.44, 5.23, 7.78], [7.45, 2.39, 8.74], [7.44, 9.12, 9.41], [7.44, 5.99, 10.79], [7.43, 3.33, 11.43], [7.38, 0.85, 12.82], [7.44, 3.34, 14.05], [7.42, 6.1, 14.7], [7.47, 8.92, 15.68], [7.46, 2.33, 16.7], [7.45, 5.19, 17.66], [7.45, 7.98, 18.57], [7.45, 1.4, 19.55], [7.45, 4.2, 20.48], [7.45, 7.05, 21.45], [7.45, 0.44, 22.37], [-0.0, 7.96, 2.08], [-0.0, 5.11, 3.07], [-0.0, 2.36, 4.02], [0.0, 8.94, 4.96], [-0.0, 6.13, 5.89], [0.0, 3.32, 6.86], [0.03, 0.51, 7.72], [-0.03, 7.1, 8.82], [0.01, 4.3, 9.68], [-0.0, 1.43, 10.66], [0.02, 5.02, 12.79], [0.03, 1.39, 14.78], [0.01, 4.26, 15.79], [0.0, 7.05, 16.66], [0.0, 0.45, 17.64], [0.01, 3.29, 18.58], [0.0, 6.11, 19.55], [0.0, 8.92, 20.46], [0.0, 2.34, 21.4], [0.0, 5.1, 22.36], [0.0, 7.96, 23.34], [2.98, 7.96, 2.08], [2.98, 5.11, 3.07], [2.98, 2.37, 4.02], [2.97, 8.94, 4.97], [2.97, 6.13, 5.88], [2.97, 3.32, 6.86], [2.97, 0.49, 7.78], [2.96, 7.09, 8.75], [2.98, 4.32, 9.67], [3.0, 1.44, 10.64], [2.93, 8.09, 11.44], [2.99, 5.12, 12.71], [2.91, 8.08, 13.99], [3.0, 1.43, 14.82], [3.0, 4.28, 15.8], [2.99, 7.06, 16.72], [2.98, 0.45, 17.66], [2.98, 3.29, 18.58], [2.98, 6.1, 19.56], [2.98, 8.92, 20.47], [2.98, 2.34, 21.4], [2.98, 5.1, 22.36], [2.98, 7.96, 23.35], [5.96, 7.97, 2.08], [5.96, 5.11, 3.06], [5.95, 2.36, 4.02], [5.95, 8.94, 4.96], [5.96, 6.13, 5.88], [5.95, 3.32, 6.86], [5.92, 0.51, 7.73], [5.96, 7.1, 8.78], [5.94, 4.32, 9.66], [5.96, 1.42, 10.63], [7.51, 8.22, 11.53], [5.95, 5.03, 12.74], [6.04, 8.05, 13.87], [5.95, 1.44, 14.82], [5.95, 4.28, 15.79], [5.96, 7.05, 16.69], [5.97, 0.45, 17.65], [5.96, 3.29, 18.58], [5.96, 6.11, 19.55], [5.96, 8.92, 20.46], [5.96, 2.34, 21.4], [5.96, 5.1, 22.36], [5.96, 7.96, 23.34], [0.05, 7.93, 13.28]]}, "notes_on_the_results": {"doubts": ["For Ti in place of Rh, with one Rh vacancy, at the boundary: its route along [1-30] passes a form with an atom on another element's site, and such routes weren't sought systematically.", "For Ti in place of Rh, with one Rh vacancy, in the perfect crystal: the final single point at its lowest form is magnetic, which lowers it by 0.10 eV in r²SCAN, and it wasn't relaxed in that state.", "For Ti in place of Rh, with one Rh vacancy, in the perfect crystal: the final single point at its highest point in any direction is magnetic, which lowers it by 0.23 eV in r²SCAN and 0.07 eV in RPBE, and it wasn't relaxed in that state."]}, "run_times": ["search for forms and paths on the learned potential PET-MAD, 2 runs (155 atoms): 61 to 1,591 s each on 16 vCPUs (AMD EPYC 9755, Intel Xeon).", "r²SCAN relaxations of forms, paths and saddles in the DFT code, 18 runs (155 atoms): 14 to 162 s each on one H100.", "force constants on the learned potential PET-MAD, from which DFT's optimiser starts, 16 runs (155 atoms): 35 to 228 s each on 8 vCPUs (AMD EPYC, AMD EPYC 9755, Intel Xeon).", "search for forms and paths on the learned potential PET-MAD, 17 runs (127 to 155 atoms): 2 to 476 s each on 8 vCPUs (AMD EPYC, AMD EPYC 9755, Intel Xeon).", "r²SCAN single point, with a search for lower electronic states, in the DFT code, 15 runs (127 to 432 atoms): 30 to 126 s each on one H100.", "PBEsol stresses of the perfect crystal, for its lattice, in the DFT code (2 atoms): 10 s on 16 vCPUs (AMD EPYC).", "PBEsol single point, with a search for lower electronic states, in the DFT code, 5 runs (127 to 155 atoms): 22 to 28 s each on one H100.", "RPBE stresses of the perfect crystal, for its lattice, in the DFT code (2 atoms): 8 s on 16 vCPUs (AMD EPYC).", "RPBE single point, with a search for lower electronic states, in the DFT code, 5 runs (127 to 155 atoms): 26 to 38 s each on one H100.", "r²SCAN single point, with a search for lower electronic states, in the DFT code (156 atoms): 38 s on one H200.", "PBEsol single point, with a search for lower electronic states, in the DFT code (156 atoms): 18 s on one H200.", "RPBE single point, with a search for lower electronic states, in the DFT code (156 atoms): 21 s on one H200.", "r²SCAN relaxations of forms, paths and saddles in the DFT code, 5 runs (127 atoms): 228 to 623 s each on 8 vCPUs (AMD EPYC 9755).", "r²SCAN single point, with a search for lower electronic states, in the DFT code (128 atoms): 207 s on 16 vCPUs (AMD EPYC).", "PBEsol single point, with a search for lower electronic states, in the DFT code (128 atoms): 87 s on 16 vCPUs (AMD EPYC).", "RPBE single point, with a search for lower electronic states, in the DFT code (128 atoms): 80 s on 16 vCPUs (AMD EPYC).", "r²SCAN relaxation (127 atoms): 409 s on 8 vCPUs (AMD EPYC 9755).", "r²SCAN relaxation (431 atoms): 34 s on one H100."]}